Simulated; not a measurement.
{"formula": "Cs2ZrP2", "space_group": "Ibam", "property": "orbital make-up of the electronic states", "method": {"name": "r²SCAN+rVV10, with Löwdin's projections of the states", "program": "our DFT code", "known_error": "In our tests on 61 crystals, our DFT code and VASP agreed within 0.05 eV on a centre and 1 point on a share nine times in ten, but another choice of orbitals often changes a share by 10 to 60% of itself, and typically moves a centre by 0.1 eV, or by 0.3 for an early metal's d and 0.7 for a metal's p."}, "notes": ["Our DFT code projects the states on free atoms' orbitals, made orthogonal by Löwdin's method, and our own script averages over energy, so counts and shares are approximate.", "A shell's centre is the mean energy of the middle 80% of its filled states, over all its element's atoms, and its marks are the means around their 10% and 90% points. Its count includes its share of the bonds, so a formally empty shell has one too.", "Energies are from the valence-band top, and states are counted down to −17 eV. A shell may have gaps between its marks, so its centre is a mean and needn't be a level. Weight in a distant band can pull a mark far out, and the centre too.", "The shares of the highest filled and the lowest empty state are means over any states that are degenerate with them. Those within 0.3 eV can differ, since a flatter band nearby can outweigh that state.", "The rest of the states lies in shells that aren't named, such as most elements' outer s, or in no orbital, as between the atoms. Most metals' empty p shells aren't projected on, so their neighbours' counts and shares take in part of that weight.", "The empty d shell of Cs isn't projected on, so the other atoms' shares take in part of that weight.", "These states are calculated without spin–orbit coupling, which would split Cs 5p."], "caution": "The crystal's structure or ground state is in some doubt; see the notes after the results.", "structure": {"cell": {"a": 7.713, "b": 14.147, "c": 6.825}, "sites": [["Cs", "8j", 0.1361, 0.3449, 0], ["Zr", "4a", 0, 0, 0.25], ["P", "8j", 0.1734, 0.0931, 0]], "relaxed_in": "r²SCAN+rVV10", "starting_structure": "a guess, made by putting other elements into another crystal's structure, and relaxing or resizing it with learned potentials"}, "values": {"filled_shells": {"Cs 5p": {"electrons_per_atom": 6.0, "centre_eV": -9.41, "lower_mark_eV": -10.0, "upper_mark_eV": -8.8}, "Zr 4d": {"electrons_per_atom": 2.8, "centre_eV": null, "lower_mark_eV": null, "upper_mark_eV": -1.2}, "P 3p": {"electrons_per_atom": 4.2, "centre_eV": -1.58, "lower_mark_eV": -2.5, "upper_mark_eV": -0.8}}, "shares_within_0.3_eV_of_the_valence_band_top_percent": {"P 3p": 91, "Zr 4d": 4, "the rest": 5}, "shares_within_0.3_eV_of_the_conduction_band_bottom_percent": {"Zr 4d": 70, "P 3p": 8, "the rest": 22}, "shares_of_the_highest_filled_state_percent": {"P 3p": 97, "the rest": 3}, "shares_of_the_lowest_empty_state_percent": {"Zr 4d": 76, "the rest": 24}}, "ground_state": {"method": "r²SCAN+rVV10", "program": "our DFT code", "energy_above_hull_meV_per_atom": 15, "magnetic_order": "none"}, "notes_on_the_results": {"notes": ["Part of Zr 4d lies far down, among the s bands, which pull its lower mark down to −7.0 eV, and can pull its centre too, which comes out at −2.15 eV, so neither is given as a value.", "The highest energy at which Cs 5p holds most of the states is −8.85 eV, with no empty range between that and the next filled states.", "The remaining notes are on the crystal's structure and ground state.", "At its size, the gap in r²SCAN+rVV10 is typically 20 to 40% too narrow, by our tests, and can be under half the real one."]}, "run_times": {"this_property": ["Our DFT code, r²SCAN+rVV10 single point with density of states (10 atoms, 5×5×5 k-mesh, 9×9×9 k-mesh for the density of states): 36 s on 16 vCPUs (Intel Xeon)."]}}